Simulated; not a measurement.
{"title": "Os dissolved in Ta₂AlC", "series": ["Guests in Ta₂AlC, between the sites", "Guests in Ta₂AlC, on the Al site", "Guests in Ta₂AlC, on the C site", "Guests in Ta₂AlC, on the Ta site", "Os in conducting carbides, between the sites", "Os in conducting carbides, on a metal's site", "Os in conducting carbides, on a non-metal's site"], "method": "Plane-wave PAW DFT in our DFT code, in a neutral periodic cell of the ideal crystal, of fixed size, at 0 K, with no zero-point energy or spin–orbit coupling. The learned potential PET-OMat-S 1.0 proposed starting structures, and gives none of the values. r²SCAN relaxed them with quicker settings: a 2×2×2 k-mesh, a smearing of 0.2 eV, coarser grids, larger cores for a host's late metals, and plane waves that fade out around 390 eV. r²SCAN's energies are single points at those structures, on a 6×6×5 mesh (interpolated from a coarser one) with that cutoff at 570 eV and a search for lower electronic and magnetic states, and are extrapolated from a smearing of 0.1 eV to none. PBEsol, RPBE and optB86b-vdW gave single points on the coarse mesh, with spin only where r²SCAN has moments and with those structures stretched to each one's own lattice, and take r²SCAN's correction for the mesh. Tantalum has 13 valence electrons.", "definitions": "A solution energy is that of putting one guest atom in the crystal, and is positive where that costs energy. The guest comes from hexagonal close-packed Os. A removed host atom joins its own pure element (body-centred cubic Ta; face-centred cubic Al; diamond), so energies for different sites aren't for one equilibrium. A relaxation volume is by how much the defect would swell the crystal at a fixed shape (which the bulk modulus also assumes), from the cell's pressure. The strain energy is roughly what that swelling would take off the solution energy, and hasn't been taken off.", "known_errors": "These solution energies haven't been checked against measurements. In tests, a final mesh 1.6 times as dense moved 9 solution energies by 0.03 eV on average (0.9% of their size, and 0.06 eV at most). Cells of twice the size moved 15 solution energies by 0.05 eV on average (1.4% of their size, and 0.19 eV at most). VASP in our DFT code's place moved 9 solution energies by 0.01 eV on average (0.3% of their size, and 0.03 eV at most).", "doubts": ["Some of these results are doubtful; see the notes after them."], "host": {"name": "Ta₂AlC", "structure": "layered MAX phase", "space_group": "P6_3/mmc (194)", "r²SCAN lattice constants, Å": [3.076, 3.076, 13.93], "r²SCAN bulk modulus, GPa": 205, "supercell": "128 sites, at least 12.3 Å from their images", "formation energy, eV per atom": {"r²SCAN": -0.62, "PBEsol": -0.58, "RPBE": -0.56, "optB86b-vdW": -0.57}, "r²SCAN mean Bader charges, e": {"Ta": 1.03, "Al": -0.08, "C": -1.97}}, "sites": {"on the Ta site": {"solution energy, eV": {"against pure Ta": {"r²SCAN": 2.15, "PBEsol": 2.07, "RPBE": 2.01, "optB86b-vdW": 2.03}}, "agreement": "r²SCAN, PBEsol, RPBE and optB86b-vdW put it from 2.01 to 2.15 eV, a spread of 7% of r²SCAN's value.", "in r²SCAN": {"guest's nearest atoms' distances, Å": {"C": [2.18, 2.19, 2.2], "Al": [2.72, 2.72, 2.74]}, "guest's moment, μB": 0.0, "relaxation volume, Å³": -3.6, "those distances in the perfect crystal, Å": {"C": [2.18, 2.18, 2.18]}, "guest's distance from the site, Å": 0.06, "largest move of a host atom, Å": 0.1, "strain energy of the fixed cell, eV": 0.0, "atoms around the guest (x y z from it, Å)": "C 0.00 -1.75 -1.29; C -1.53 0.90 -1.29; C 1.53 0.90 -1.29; Al -1.45 -0.82 2.15; Al 1.45 -0.82 2.15; Al 0.00 1.70 2.15; Ta -1.53 -2.63 -0.06; Ta 1.53 -2.63 -0.06; Ta -3.05 0.01 -0.06; Ta 3.05 0.01 -0.06; Ta 1.52 2.65 -0.06; Ta -1.52 2.65 -0.06; Ta -1.52 -0.85 -2.55; Ta 1.53 -0.85 -2.55; Ta 0.00 1.79 -2.55"}}, "on the Al site": {"solution energy, eV": {"against pure Al": {"r²SCAN": 1.21, "PBEsol": 1.25, "RPBE": 1.05, "optB86b-vdW": 1.17}}, "agreement": "r²SCAN, PBEsol, RPBE and optB86b-vdW put it from 1.05 to 1.25 eV, a spread of 17% of r²SCAN's value.", "in r²SCAN": {"guest's nearest atoms' distances, Å": {"Ta": [2.83, 2.83, 2.84, 2.84, 2.9, 2.9], "Al": [2.9, 2.9, 2.97, 2.97, 3.0, 3.0]}, "guest's moment, μB": 0.0, "relaxation volume, Å³": 0.9, "those distances in the perfect crystal, Å": {"Ta": [2.85, 2.85, 2.85, 2.85, 2.85, 2.85], "Al": [3.08, 3.08, 3.08, 3.08, 3.08, 3.08]}, "guest's distance from the site, Å": 0.06, "largest move of a host atom, Å": 0.12, "strain energy of the fixed cell, eV": 0.0, "atoms around the guest (x y z from it, Å)": "Ta -1.52 0.81 -2.25; Ta 1.52 0.81 -2.25; Ta -1.52 0.81 2.25; Ta 1.52 0.81 2.25; Ta 0.00 -1.83 -2.25; Al 1.46 2.51 0.00; Al -1.46 2.51 0.00; Ta 0.00 -1.82 2.26; Al -2.97 -0.08 0.00; Al 2.97 -0.08 0.00; Al -1.49 -2.61 0.00; Al 1.49 -2.61 0.00"}}, "on the C site": {"solution energy, eV": {"against pure C": {"r²SCAN": 6.02, "PBEsol": 6.03, "RPBE": 5.74, "optB86b-vdW": 5.88}}, "agreement": "r²SCAN, PBEsol, RPBE and optB86b-vdW put it from 5.74 to 6.03 eV, a spread of 5% of r²SCAN's value.", "in r²SCAN": {"guest's nearest atoms' distances, Å": {"C": [2.12, 2.17], "Ta": [2.58]}, "guest's moment, μB": 0.0, "relaxation volume, Å³": 8.6, "those distances in the perfect crystal, Å": {"Ta": [2.18, 2.18, 2.18, 2.18, 2.18, 2.18]}, "guest's distance from the site, Å": 2.03, "largest move of a host atom, Å": 2.44, "strain energy of the fixed cell, eV": 0.03, "atoms around the guest (x y z from it, Å)": "C -1.49 -0.99 1.13; C 1.53 -1.00 1.17; Ta 0.59 -1.23 -2.18; Al -1.37 0.74 -2.29; Ta -1.44 2.50 0.00; Ta 1.51 2.55 -0.01; Ta -1.52 0.76 2.44; Ta 1.54 0.75 2.44; Ta 3.00 -0.12 -0.12; Ta -3.01 -0.10 -0.08; Ta 0.01 -1.89 2.39; Al 1.67 1.09 -2.33; Ta -1.49 -2.79 -0.14; Ta 1.59 -2.77 -0.06"}}, "added, as an interstitial": {"solution energy, eV": {"r²SCAN": 1.64, "PBEsol": 1.83, "RPBE": 1.69, "optB86b-vdW": 1.69}, "agreement": "r²SCAN, PBEsol, RPBE and optB86b-vdW put it from 1.64 to 1.83 eV, a spread of 12% of r²SCAN's value.", "in r²SCAN": {"form": "The guest lies off the sites, 0.98 Å from the nearest. Empty or shared site: Al (1.0 Å from the guest). An atom of Al lies off the sites, 2.34 Å from the guest.", "guest's nearest atoms' distances, Å": {"Al": [2.34, 2.45, 2.54, 2.87], "Ta": [2.64, 2.64, 2.83, 2.83]}, "guest's moment, μB": 0.0, "relaxation volume, Å³": 12.6, "atoms around the guest (x y z from it, Å)": "Al 1.54 -1.76 0.00; Al -1.54 1.91 0.00; Al 1.79 1.80 0.00; Ta -1.37 -0.04 2.26; Ta -1.37 -0.04 -2.26; Ta 1.74 -0.06 2.23; Ta 1.74 -0.06 -2.23; Al -2.70 -0.97 0.00; Ta 0.17 2.55 2.20; Ta 0.17 2.55 -2.20", "strain energy of the fixed cell, eV": 0.06}}}, "notes_on_the_results": {"doubts": ["With the guest on the C site the whole cell distorts (its far half by 0.15 Å), so that energy may depend much on the cell's size."]}, "run_times": ["r²SCAN relaxation of the perfect supercell, in our DFT code (128 atoms): 80 s on 16 vCPUs (AMD EPYC).", "r²SCAN single points at the full cutoff, on the fine mesh with a search for lower electronic states, and on the coarse mesh, in our DFT code, 10 runs (128 to 129 atoms): 39 to 50 s each on one H100.", "single points in PBEsol, RPBE, optB86b-vdW, in our DFT code, 5 runs (128 to 129 atoms): 16 to 48 s each on one H100.", "relaxations of a reference crystal or molecule in each functional, in our DFT code, 10 runs (1 to 8 atoms): 6 to 70 s each on 8 vCPUs (AMD EPYC, AMD EPYC 9755).", "a search for single sites' forms with the learned potential PET-OMat-S 1.0, which only proposes structures, 3 runs (128 atoms): 46 to 168 s each on 4 vCPUs (Intel Xeon).", "r²SCAN relaxations of one site, in our DFT code, 3 runs (128 atoms): 301 to 879 s each on 8 vCPUs (AMD EPYC 9755).", "a search for forms and paths with the learned potential PET-OMat-S 1.0, which only proposes structures (129 atoms): 2,309 s on 8 vCPUs (AMD EPYC).", "a stretch of the search for the lowest path, which is many r²SCAN relaxations and elastic bands, in our DFT code (129 atoms): 671 s on one H100."]}